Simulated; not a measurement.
{"formula": "Ge3O4", "space_group": "Pbam", "property": "dielectric response", "method": {"name": "r²SCAN perturbation theory, at 0 K", "program": "dft", "known_error": "In our tests against measurements, in r²SCAN, electronic permittivities of main-group and closed-shell compounds were typically 4% too high (65 crystals), and static ones under 20 were 4% off (85, mostly measured at room temperature)."}, "notes": ["The indices and the reflectance, at normal incidence, hold well below the gap and above the vibrations, and the polarisability is by Clausius and Mossotti's relation. A single permittivity is a mean over directions, and the single index and the reflectance follow from the mean electronic permittivity. The principal indices are listed lowest first, and the birefringence is their spread.", "Tensors have x along a and y in the plane of a and b, and a Born tensor is that of the atom at its site's listed position, with a row for each direction of the field. An element's sites are numbered in the structure's order.", "The listed frequencies are harmonic, at Γ and transverse, with each degenerate set given once. Stability away from Γ wasn't calculated.", "The remaining notes are on the crystal's structure and ground state.", "The gap in r²SCAN is typically 20 to 30% too narrow, by our tests."], "caution": "Some of these results are doubtful; see the notes after them.", "values": {"static_permittivity": 14.0, "electronic_permittivity": 5.03, "ionic_permittivity": 8.98, "refractive_index": 2.24, "principal_refractive_indices": [2.082, 2.18, 2.448], "birefringence": 0.366, "reflectance_below_the_gap": 0.147, "electronic_polarisability_Å3_per_formula_unit": 12.4, "static_permittivity_tensor": [[15.7, 0, 0], [0, 12.2, 0], [0, 0, 14.2]], "electronic_permittivity_tensor": [[4.75, 0, 0], [0, 4.34, 0], [0, 0, 5.99]], "born_charges_e": [{"site": "Ge1", "mean": 4.1, "tensor": [[3.95, -0.27, 0], [0.93, 4.01, 0], [0, 0, 4.33]]}, {"site": "Ge2", "mean": 2.68, "tensor": [[2.8, 0.52, 0], [0.57, 2.45, 0], [0, 0, 2.78]]}, {"site": "O1", "mean": -2.37, "tensor": [[-1.28, -0.46, 0], [-0.42, -2.84, 0], [0, 0, -3.0]]}, {"site": "O2", "mean": -2.35, "tensor": [[-3.5, 0.35, 0], [0.24, -1.62, 0], [0, 0, -1.94]]}], "infrared_active_frequencies_cm-1": [93, 106, 162, 170, 217, 244, 250, 375, 385, 414, 444, 450, 480, 517, 538, 593, 613], "permittivity_that_each_adds": [0.39, 0.71, 0.08, 0.22, 0.0, 1.42, 0.48, 2.63, 1.32, 0.13, 0.32, 0.83, 0.01, 0.15, 0.04, 0.22, 0.04], "other_optical_frequencies_cm-1": [87, 102, 103, 103, 133, 135, 167, 186, 316, 370, 376, 393, 395, 396, 400, 409, 485, 492, 495, 638, 696, 700], "highest_polar_longitudinal_frequency_cm-1": 691}, "structure": {"cell": {"a": 8.448, "b": 7.383, "c": 2.903}, "sites": [["Ge", "2a", 0, 0, 0], ["Ge", "4h", 0.1616, 0.3553, 0.5], ["O", "4g", 0.1638, 0.1777, 0], ["O", "4h", 0.1014, 0.8758, 0.5]], "relaxed_in": "r²SCAN", "starting_structure": "a guess, made by putting other elements into another crystal's structure, and relaxing or resizing it with learned potentials"}, "ground_state": {"method": "r²SCAN", "program": "dft", "energy_above_hull_meV_per_atom": 173, "magnetic_order": "none"}, "notes_on_the_results": {"notes": ["The k-mesh may be coarse for the vibrations. It wasn't refined further, since a small error in their forces would change the static permittivity by under 4%.", "Of the 8.98 that the ions add to the mean permittivity, 2.63 comes from the vibration at 375 cm⁻¹ (kinetic energy 77% O and 23% Ge), 1.42 from that at 244 cm⁻¹ (75% Ge and 25% O) and 1.32 from that at 385 cm⁻¹ (75% O and 25% Ge). The lowest vibration that adds 0.1 or more is at 93 cm⁻¹ (83% Ge and 17% O), and adds 0.39. The polar vibrations' mean frequency, weighted by what each adds and taken over inverse squares, is 220 cm⁻¹.", "The lowest optical vibration's kinetic energy is 69% Ge and 31% O, and the highest one's 96% O.", "The structure's symmetry forbids piezoelectricity.", "The remaining notes are on the crystal's structure and ground state.", "The crystal's relaxation moved far from the starting structure.", "Another structure of this formula, one built by analogy with a form of Pb₃O₄, in space group P4_2/mbc, lies 73 meV per atom below the crystal."]}, "run_times": {"this_property": ["r²SCAN DFPT Γ-point phonons, permittivity and Born charges with their ground state (14 atoms, 84 k-points, further k-points of its own for the field's response): 32 s on 16 vCPUs (AMD EPYC)."]}}